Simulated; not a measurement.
{"formula": "Fr2(O2)F6", "space_group": "P1", "property": "Bader charges", "method": {"name": "r²SCAN, with Bader's analysis of the density", "program": "our DFT code", "known_error": "In our tests on over 100 crystals, our DFT code's and VASP's mean charges of an element differed by 0.01 e in the median, and by about 0.3 e at most, in perchlorates, where our DFT code's match a calculation with all the electrons."}, "notes": ["Sites are numbered by element in the order of the structure's list, and are given only where an element's atoms differ by 0.05 e or more.", "A Bader charge is not an oxidation state: in a salt it's usually smaller, and in an alloy it also counts how the atoms share the space.", "Our own script averages the atoms' charges, and gives any maximum of the density on a bond between two like atoms of a non-metal or metalloid to those atoms.", "The values leave out spin–orbit coupling.", "The remaining notes are on the crystal's structure and ground state.", "Nearly all the compounds of Fr from which the hull is built are copies of like elements' compounds, so a missing competing phase is likelier than usual.", "DFT overbinds the F₃⁻ ion. In our test of the free ion, F⁻ and F₂ bind by 1.03 eV in CCSD(T), but by 1.76 in r²SCAN and 1.24 in HSE06. So a crystal that holds it can seem more stable than it is, by about that difference for each ion. In our tests on three salts of Br₃⁻ and I₃⁻, which are measured from the solid halogens, r²SCAN and HSE06 differed by under 0.1 eV, against 0.6 to 0.7 for those of F₃⁻.", "The gap of a halide in r²SCAN is typically 25 to 35% too narrow, by our tests."], "values": {"mean_charges_e": {"Fr": 0.96, "O": 0.27, "F": -0.41}, "charges_of_unlike_sites_e": {"F1": -0.32, "F2": -0.13, "F3": -0.49, "F4": -0.4, "F5": -0.56, "F6": -0.55}, "mean_basin_volumes_Å3": {"Fr": 40.6, "O": 10.4, "F": 16.3}}, "structure": {"cell": {"a": 5.74, "b": 6.537, "c": 6.438, "alpha": 61.58, "beta": 88.75, "gamma": 90.19}, "sites": [["Fr", "1a", 0, 0, 0], ["Fr", "1a", 0.4803, 0.3099, 0.386], ["O", "1a", 0.8066, 0.6185, 0.7467], ["O", "1a", 0.944, 0.6944, 0.592], ["F", "1a", 0.4601, 0.7366, 0.4907], ["F", "1a", 0.4877, 0.9402, 0.2105], ["F", "1a", 0.5066, 0.1694, 0.9136], ["F", "1a", 0.9389, 0.4958, 0.0121], ["F", "1a", 0.9778, 0.0161, 0.5051], ["F", "1a", 0.9844, 0.4639, 0.497]], "relaxed_in": "r²SCAN", "starting_structure": "a guess, made by putting other elements into another crystal's structure, with its cell estimated from like compounds, by learned potentials and a fit to DFT's volumes"}, "ground_state": {"method": "r²SCAN", "program": "our DFT code", "energy_above_hull_meV_per_atom": 19, "magnetic_order": "none"}, "notes_on_the_results": {"notes": ["The basins leave out 6% of the cell, where the density is under 0.001 electrons per bohr³."]}, "run_times": {"this_property": ["Our DFT code, r²SCAN single point with Bader charges (10 atoms, 216 k-points): 35 s on 16 vCPUs (Intel Xeon)."]}}